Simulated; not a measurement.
{"material": "R-3m YOF(0001) on P6₃/mmc TlInS₂(0001)", "family": "junctions of semiconductors and insulators", "design": {"substrate": "TlInS2", "film": "YOF", "fit": 1}, "method": "One abrupt interface between two stoichiometric slabs in vacuum, at 0 K, with the film strained to the substrate. Indices are on the axes of each space group's standard setting. Each crystal was relaxed beforehand in r²SCAN+rVV10 in VASP. The learned potential PET-MAD ranked its faces and endings, and with D3 chose the arrangement, and but for magnetic metals and some other magnets set the film's thinning and inner displacements and each slab's far face, which DFT holds as they are. r²SCAN+rVV10 in our DFT code (PAW, 480 eV, dipole correction) relaxed up to 6 Å on each side of the interface, and the same atoms of each slab alone, for up to three pairs of endings. The values are those of the pair with the highest work of separation less the cost of its two cuts, which is the potential's less what the bare slabs gain in DFT. Band edges are those of the unstrained bulk crystals in HSE06, plus any spin–orbit shift from r²SCAN in VASP, lined up by the atoms' potentials in each slab's middle, and followed to the interface along any field there.", "check_against_measurements": {"summary": "The valence offsets were compared with published measurements on 103 pairs, whatever face was measured, and the conduction offsets on 40, many of them derived from measured gaps. They were 0.91 and 0.93 eV off (root mean square). Half of the valence offsets were within 0.38 eV, but 19 missed by over 1 eV, and the worst by 3.9 eV. Sorted afterwards, those with a face that is said to be made neutral by a partly filled plane, or with a warning of a field, did no better than predicting no change, and those with a gap of over 6 eV were about 1.2 eV off. The work and the dipole are unchecked. About a fifth of the library was added after this comparison: most of its magnets, ordered alloys and semimetals, every crystal of over 24 atoms, and those with Pr, Nd or a noble gas.", "properties": {"valence offset": {"bar": "missed, with a mean error in a change of 0.92 eV, against a bar of 0.35 and 1.76 for predicting no change", "least_change_taken_as_resolved": "0.95 eV"}, "conduction offset": {"bar": "missed, with a mean error in a change of 0.70 eV, against a bar of 0.35 and 1.42 for predicting no change", "least_change_taken_as_resolved": "0.95 eV"}}}, "known_limit": "Our DFT code often warns that a k-mesh, which is shifted off Γ, lacks the crystal's symmetry. For 107 bulk crystals with that warning, the HSE06 gaps were within 0.1 eV of VASP's. Its effect on the slabs is untested.", "warnings": ["Spin–orbit coupling may close or invert TlInS₂'s gap, which these edges don't allow for, so they may be out by a few tenths of an eV.", "Nothing tests how far the two crystals would react in time, or whether this interface could be grown. Other faces, endings or oxygen contents can give very different values."], "caution": "Some of these results are doubtful; see the notes after them.", "substrate": {"formula": "TlInS2", "space_group": "P6_3/mmc", "lattice_lengths_A": [3.842, 3.842, 14.867], "face": "(0001)", "cells_in_the_ending": 2, "outer_planes_before_relaxing": "Tl, S₂ at 2.3 Å", "on_the_relaxed_bare_face": "each element's outermost atom lies at a depth of 0.0 Å for Tl, 1.9 Å for S and 3.3 Å for In", "hse06_gap_eV": 0.78, "r2scan_rvv10_gap_without_spin_orbit_coupling_eV": 0.55, "spin_orbit_coupling_included": true, "bare_ionisation_energy_eV": 4.32, "bare_electron_affinity_eV": 3.54}, "film": {"formula": "YOF", "space_group": "R-3m", "lattice_lengths_A": [3.786, 3.786, 18.832], "face": "(0001)", "cells_in_the_ending": 1, "outer_planes_before_relaxing": "F, Y at 1.0 Å, O at 1.6 Å", "on_the_relaxed_bare_face": "each element's outermost atom lies at a depth of 0.0 Å for F, 1.0 Å for Y and 1.6 Å for O", "note": "The lattice lengths are the unstrained crystal's, and the bare levels the strained film's.", "hse06_gap_eV": 6.66, "r2scan_rvv10_gap_without_spin_orbit_coupling_eV": 5.47, "spin_orbit_coupling_included": true, "bare_ionisation_energy_eV": 7.47, "bare_electron_affinity_eV": 0.81}, "fit": "2 cells of YOF(0001) on 2 of TlInS₂(0001), with [1-210] along [2-1-10], in 25.6 Å² and 60 atoms; the film is strained by +1.5% and +1.5% in the plane and −1.3% along its normal", "values": {"valence_offset_eV": -3.3, "conduction_offset_eV": 2.58, "work_of_separation_J_per_m2": 0.21, "shortest_distance_across_A": 3.2, "interface_dipole_eV": -0.15, "alignment": "straddling (type I), with the lower conduction edge in TlInS₂ and the higher valence edge in TlInS₂"}, "standard_errors": {}, "definitions": {"valence_offset_eV": "The film's valence edge less the substrate's.", "conduction_offset_eV": "The film's conduction edge less the substrate's.", "work_of_separation_J_per_m2": "The energy to part the interface into two relaxed slabs, with the film still strained.", "shortest_distance_across_A": "The shortest distance between an atom of the substrate and one of the film.", "interface_dipole_eV": "How far joining raises the film's levels against the substrate's, from where a common vacuum level puts them."}, "search": ["the learned potential PET-MAD, with D3's dispersion, relaxed 32 placings, and has a work of separation of 0.30 J/m² for this one", "TlInS₂(0001) is made neutral by a partly filled outer plane, and ends, before relaxing and in 2 cells of its face, in Tl, S₂ at 2.3 Å", "YOF ends, before relaxing and in one cell of its face, in F, Y at 1.0 Å, O at 1.6 Å"], "other_endings": [], "bonding": "shortest distance across 3.20 Å (F–Tl, the film's atom first); contacts within 1.17 times their covalent radii and 0.7 Å of both atoms' shortest: none", "structure": {"cell_A": [[-1.921, 3.327, 0.0], [-5.763, -3.327, 0.0], [0.0, 0.0, 56.0]], "symbols": "Tl S S In In S S Tl Tl S S In In S S Tl Tl S S In In S S Tl F Y O O Y F F Y O O Y F F Y O O Y F F Y O O Y F F Y O O Y F F Y O O Y F", "substrate_atoms": 24, "positions_from_the_learned_potential_A": [[-3.81, -2.2, 7.41], [-1.94, -1.12, 9.39], [-5.75, -1.1, 9.35], [-0.02, -0.01, 10.81], [-3.82, 0.01, 10.81], [-1.91, 1.12, 12.25], [-3.86, -2.23, 12.25], [-3.84, 2.22, 14.53], [-5.76, -1.11, 14.53], [-1.92, 1.11, 16.8], [-3.84, -2.22, 16.8], [0.0, 0.0, 18.24], [-3.84, -0.0, 18.24], [-3.84, 2.22, 19.69], [-5.76, -1.11, 19.69], [-1.92, 1.11, 21.96], [-3.84, -2.22, 21.96], [-1.93, -1.11, 24.18], [-5.75, -1.09, 24.18], [-0.01, 0.0, 25.65], [-3.82, 0.02, 25.64], [-1.91, 1.13, 27.05], [-3.85, -2.21, 27.07], [-5.78, -1.12, 29.03], [-5.72, -3.3, 48.59], [-1.88, 1.14, 47.56], [-5.72, -1.08, 47.01], [-1.88, 1.14, 45.32], [-1.88, -1.07, 44.78], [-5.72, -3.29, 43.74], [-1.88, -1.07, 42.38], [-5.72, -3.29, 41.36], [-1.88, 1.14, 40.82], [-5.72, -3.29, 39.11], [-1.88, 1.14, 38.57], [-5.72, -1.07, 37.55], [-1.88, 1.14, 36.15], [-1.88, -1.08, 35.15], [-5.72, -3.29, 34.59], [-1.88, -1.08, 32.9], [-5.73, -3.3, 32.38], [-1.89, 1.14, 31.31], [-3.8, 0.03, 48.59], [-3.8, -2.19, 47.56], [-1.88, -1.08, 47.01], [-3.8, -2.18, 45.32], [-5.72, -1.07, 44.78], [-3.8, 0.04, 43.74], [-5.72, -1.07, 42.38], [-3.8, 0.03, 41.36], [-3.8, -2.18, 40.82], [-3.8, 0.04, 39.11], [-3.8, -2.18, 38.57], [-1.88, -1.07, 37.55], [-3.8, -2.19, 36.15], [-5.72, -1.07, 35.15], [-3.8, 0.03, 34.59], [-5.72, -1.08, 32.89], [-3.79, 0.03, 32.37], [-3.79, -2.18, 31.29]], "relaxed_positions_A": [[-3.81, -2.2, 7.41], [-1.94, -1.12, 9.39], [-5.75, -1.1, 9.35], [-0.02, -0.01, 10.81], [-3.82, 0.01, 10.81], [-1.91, 1.12, 12.25], [-3.86, -2.23, 12.25], [-3.84, 2.22, 14.53], [-5.76, -1.11, 14.53], [-1.92, 1.11, 16.8], [-3.84, -2.22, 16.8], [0.0, 0.0, 18.24], [-3.84, 0.0, 18.24], [-3.84, 2.22, 19.69], [-5.76, -1.11, 19.69], [-1.92, 1.11, 21.96], [-3.84, -2.22, 21.96], [-1.93, -1.11, 24.21], [-5.74, -1.1, 24.23], [-0.02, -0.01, 25.67], [-3.82, 0.02, 25.65], [-1.91, 1.12, 27.09], [-3.85, -2.22, 27.12], [-5.79, -1.12, 29.0], [-5.72, -3.3, 48.59], [-1.87, 1.14, 47.56], [-5.72, -1.08, 47.01], [-1.88, 1.14, 45.33], [-1.88, -1.07, 44.79], [-5.72, -3.29, 43.75], [-1.88, -1.08, 42.39], [-5.72, -3.29, 41.36], [-1.88, 1.14, 40.83], [-5.72, -3.29, 39.11], [-1.88, 1.14, 38.58], [-5.72, -1.08, 37.55], [-1.88, 1.14, 36.18], [-1.88, -1.08, 35.16], [-5.72, -3.29, 34.62], [-1.87, -1.07, 32.94], [-5.72, -3.3, 32.39], [-1.89, 1.13, 31.37], [-3.8, 0.03, 48.59], [-3.8, -2.19, 47.56], [-1.88, -1.08, 47.01], [-3.8, -2.19, 45.33], [-5.72, -1.07, 44.79], [-3.8, 0.03, 43.75], [-5.72, -1.08, 42.39], [-3.8, 0.03, 41.36], [-3.8, -2.19, 40.83], [-3.8, 0.03, 39.11], [-3.8, -2.18, 38.58], [-1.88, -1.08, 37.55], [-3.8, -2.18, 36.18], [-5.72, -1.07, 35.16], [-3.8, 0.03, 34.62], [-5.72, -1.08, 32.93], [-3.79, 0.04, 32.39], [-3.78, -2.17, 31.37]], "largest_force_eV_per_A": 0.073}, "notes_on_the_results": {"warnings": ["TlInS₂'s bare levels, and so the dipole, are those of its partly filled plane, and may be far from a real surface's. So may the line-up, where the crystals hardly bond."]}, "run_times": ["structure search with the learned potential PET-MAD and D3 (60 atoms): 99 s on 16 vCPUs (AMD EPYC).", "r²SCAN+rVV10 potentials and edges of a bulk crystal in our DFT code, 2 runs (6 to 8 atoms): 5 to 11 s each on 16 vCPUs (AMD EPYC).", "HSE06 band edges of a bulk crystal in our DFT code, 2 runs (6 to 8 atoms): 9 to 12 s each on 16 vCPUs (AMD EPYC).", "r²SCAN+rVV10 relaxation of a slab in our DFT code, 3 runs (24 to 60 atoms): 51 to 191 s each on 16 vCPUs (AMD EPYC, Intel Xeon).", "r²SCAN+rVV10 single point of a slab in our DFT code, 3 runs (24 to 60 atoms): 17 to 47 s each on 16 vCPUs (AMD EPYC)."]}